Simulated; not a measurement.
{"formula": "TlSb2Cl7", "space_group": "P-1", "property": "Bader charges", "method": {"name": "r²SCAN+rVV10, with Bader's analysis of the density", "program": "our DFT code", "known_error": "In our tests on over 100 crystals, our DFT code's and VASP's mean charges of an element differed by 0.01 e in the median, and by about 0.3 e at most, in perchlorates, where our DFT code's match a calculation with all the electrons."}, "notes": ["Sites are numbered by element in the order of the structure's list, and are given only where an element's atoms differ by 0.05 e or more.", "A Bader charge is not an oxidation state: in a salt it's usually smaller, and in an alloy it also counts how the atoms share the space.", "Our own script averages the atoms' charges, and gives any maximum of the density on a bond between two like atoms of a non-metal or metalloid to those atoms.", "The values leave out spin–orbit coupling.", "The remaining notes are on the crystal's structure and ground state.", "Without spin–orbit coupling, the gap in r²SCAN+rVV10 of a halide of Tl or Pb is typically about 10% too narrow.", "With spin–orbit coupling a gap in r²SCAN+rVV10 is usually too narrow, so it needn't be nearer the real one than the gap without."], "values": {"mean_charges_e": {"Tl": 0.8, "Sb": 1.7, "Cl": -0.6}, "charges_of_unlike_sites_e": {"Cl1": -0.58, "Cl2": -0.63, "Cl3": -0.61, "Cl4": -0.64, "Cl5": -0.57, "Cl6": -0.58, "Cl7": -0.59}, "mean_basin_volumes_Å3": {"Tl": 30.9, "Sb": 20.5, "Cl": 30.7}}, "structure": {"cell": {"a": 6.793, "b": 8.869, "c": 10.587, "alpha": 76.16, "beta": 74.45, "gamma": 73.47}, "sites": [["Tl", "2i", 0.0927, 0.1717, 0.1401], ["Sb", "2i", 0.2963, 0.643, 0.1517], ["Sb", "2i", 0.4682, 0.2532, 0.5021], ["Cl", "2i", 0.0815, 0.2507, 0.8108], ["Cl", "2i", 0.222, 0.334, 0.3371], ["Cl", "2i", 0.2526, 0.5041, 0.9834], ["Cl", "2i", 0.2646, 0.8495, 0.3311], ["Cl", "2i", 0.2981, 0.9483, 0.624], ["Cl", "2i", 0.3227, 0.5628, 0.6374], ["Cl", "2i", 0.3536, 0.8688, 0.9737]], "relaxed_in": "r²SCAN+rVV10", "starting_structure": "a guess, made by putting other elements into another crystal's structure, and relaxing or resizing it with learned potentials"}, "ground_state": {"method": "r²SCAN+rVV10", "program": "our DFT code", "energy_above_hull_meV_per_atom": 3, "magnetic_order": "none"}, "run_times": {"this_property": ["Our DFT code, r²SCAN+rVV10 single point with Bader charges (20 atoms, 72 k-points): 34 s on 16 vCPUs (Intel Xeon)."]}}